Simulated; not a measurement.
{"film": "amorphous In–Ga–Zn oxide (In:Ga:Zn = 1:3:2)", "defect": "a doubly ionised oxygen vacancy", "series": "Oxygen vacancies in whole cells of amorphous In–Ga–Zn oxides, from film to film", "method": "Plane-wave PAW DFT in our DFT code, at the one k-point (¼, ¼, ¼) and at the film's own fixed lattice. r²SCAN found the structures, with the middle of a smooth cutoff at 330 eV in the searches and then at 540 eV. HSE06, DD-PBE0 and HISS are single points at those structures, at 510 eV. DD-PBE0 has 1/ε∞ = 0.294 of exact exchange, by the film's calculated ε∞, and HISS is a double range-separated hybrid. An even number of electrons was relaxed without spin, and then tested for a lower magnetic state in r²SCAN, but not in the hybrids. \"HSE06, relaxed\" has each structure converged again in HSE06. The search alone was at the k-point (½, ½, ½). A site is named by the metals about its O in the perfect film. A vacancy's site is the O's place that is left over when all O are matched to those by the least movement. The vacancy was relaxed at every O, and again with each near O halfway into it. Further starts came from a learned potential, which relaxed nine hard shakes at every O, and annealed the 16 lowest sites for 16 ps at up to 900 K. The neutral vacancy was relaxed at every O and about the lowest ionised forms, with metals drawn together, but had no anneal of its own, which may raise the level. A neutral form counts only if it keeps its electrons, though one that gives them to the conduction band may lie lower. A minimum or a hop wasn't kept if its atoms that move over 0.5 Å (16 or more, for a neutral form) form a chain across the cell, and so join their own images. A glass can relax for good when it's disturbed. So at low or limiting minima the defect was undone and the film relaxed, and any gain of over 0.05 eV was added back there, and at each minimum that is nearer to that film than to the first. That test can miss a gain, so a low site may still owe some of its depth to one. It can also find a gain that a form hadn't taken, which puts that form too high. A vacancy's O was put back in its own place and in other holes, 24 of them for the lowest sites. Hops between those minima were then tried in rounds, the likeliest to carry the flow first, by nudged elastic bands, and each saddle was converged and relaxed down both sides. It gets the lesser of their gains, and lies no lower than either. A converged elastic band also joins its own ends, at its top, and a low one that failed to was run longer, with twice the images. A band can step over a narrow saddle or a gain, or pass through a minimum or a hop that spans the cell, and so may join its ends too low. A minimum's chain across the cell was counted from the first film. But once the search had ended, up to two refused minima of charge +2 were tested further, if they lay over 0.05 eV under the lowest and had no chain as counted from a film that had relaxed for good. Each was kept if it stayed that low after more tests for a gain, and also after allowing for its change against plain vacancies in a cell four times as large. A gain that those tests found was also added back at any kept minimum that is nearer to its film than to every earlier one. The long-range barrier is the top of the lowest way that was found from a site to its own periodic image, over the cell's lowest site, without the zero-point energy. The diffusivity D is that of one defect in equilibrium on the whole periodic network, as the mean of three axes. The search aims at the lowest way in any direction, so D is often that of one channel, which repeats from cell to cell. Rates are from harmonic transition-state theory with quantum modes and no thermal expansion, times Skodje and Truhlar's tunnelling factor for a parabolic barrier. A prefactor is one saddle's rate divided by exp(−barrier/kT), so it includes the zero-point energy, which the barrier leaves out. Every method's rate has r²SCAN's prefactor, in which any other mode within 15 cm⁻¹ of zero counts as 15. The modes are the whole cell's, at the search's settings. A site's share of the time includes its vibrations' free energy, and a rate from the lowest site counts only for that site's share. Only the sites and saddles that matter most were converged at 540 eV, and have their own hybrids and modes. The rest keep the search's energies, moved as those moved on average, though a hybrid can reorder them by a few tenths of an eV. A linear fit of ours, of the hybrids' energies to interatomic distances, then picked any further minima of charge +2 that a hybrid might put under the lowest, and up to three of those were converged too. One was passed over if it lay in another relaxed film, or if its own or a neighbour's undoing showed a gain in r²SCAN, or by that fit one of over half its depth in a hybrid. No value is the fit's. It also picked saddles to converge, where their assumed heights made a hybrid's way across seem too low or too high. A step's free energy is never taken as lower than that of either end. Where unconverged minima more than halved D in that way, the weightiest were converged too. A missed hop would make D too low, and a missed deeper site too high. A real film also has rarer and deeper sites than one cell, and other defects that trap, so fewer defects should move more slowly there. A formation energy has the Fermi level at the same method's conduction edge, with the atoms at rest, counts O from ½O₂ and H from ½H₂, and has Kumagai and Oba's correction for a charge's images, as the mean over the cell's converged structures at that charge. The level is the Fermi level at which the lowest forms that were found at the two charges tie, wherever they lie in the cell. It's counted from that edge, so one in the gap is negative. D is the vacancy's, as the net flow of O that it carries, and not a tracer's. D at the edge is for the Fermi level at the conduction edge, if the ionised vacancy freely becomes the cell's lowest neutral one, which is assumed not to move. That one's hops would raise it, and a lower neutral form would lower it. It leaves out the charge +1, and the change in vibrations between those two. In, Ga and Zn count as bonded to O within 2.65, 2.35 and 2.5 Å, and to H within 2.45, 2.2 and 2.25. A bond to O is broken or made if it passes that by 0.15 Å on both sides.", "film's_making": "The film is modelled by 8 cubic, periodic and stoichiometric cells of 168 atoms, with no surface and no hydrogen of their own. A learned potential cooled each from a melt, at 10 K/ps from 1,900 to 700 K, at no pressure. r²SCAN relaxed the cells to zero pressure, though a cube keeps a shear stress of about 1 GPa, and aged them: it put a vacancy (neutral, and +2) or a proton at each O, or a hydride beside each metal atom, relaxed, undid that and relaxed again, and kept any form that was over 0.04 eV lower with no O–O or metal–metal bond. A wider search can still find lower ones. A sputtered or ALD film isn't made so, and its structure may differ.", "known_errors": "An ionised vacancy's change fills much of so small a cell, so one cell's figures are rough. In six cells of different compositions, r²SCAN's search went on with more starts at every O, about 65% more hops and a longer anneal at 1,000 K. That found a lower way across in three, by 0.10 to 0.32 eV, and moved the barrier by 0.13 eV (root mean square; 9%) and D at 300 °C by 0.9 of a decade. In 12 cells the lowest site and the two weightiest saddles were converged again in a cell eight times as large, in r²SCAN at the lower cutoff and with no new search. The heights of 19 saddles moved by 0.27 eV (root mean square; 19% of the mean barrier), and by up to 0.8, while 5 didn't converge. None of those cells was of lowered density. A minimum that is nearer to several relaxed films than to the first takes the greatest of their gains, which may be too much. At the search's own sites every method takes r²SCAN's gain, which the lowest has in about a third of the cells. Some of a site's depth in a hybrid may be a gain of the film's that r²SCAN lacks. The remaining tests were of single hops in such films. At the full cutoff and with opposite finite differences, 12 hops' r²SCAN prefactors moved by 0.08 of a decade (root mean square; 20%), but the harmonic approximation itself wasn't tested. At the same structures, 31 r²SCAN barriers differed in VASP by 0.05 eV (root mean square; 6%). Against the RPA at the same structures, 36 barriers of defects with H were on average 12% lower in r²SCAN, and 7 to 8% in HSE06 and DD-PBE0, while HISS's scattered by 12%. For 24 of bare vacancies, the root mean square difference was 5% in HSE06 and DD-PBE0, 10% in r²SCAN and 14% in HISS.", "lab_check": "We found no measured barrier or rate that is known to be this defect's, so these values are unchecked. Models of films' anneals and transistors' drift that were built on like calculations have missed their tests against measurements.", "cell": {"name": "cell 4", "atoms": "In12 Ga36 Zn24 O96", "side_Å": 12.92, "film's_density_g/cm³": 5.48, "defects_per_cm³": "5e+20"}, "search": "726 relaxations and 630 tried hops gave 570 minima and 342 saddles that were kept. Of those, 4 sites and 7 tops were converged at 540 eV and kept, which in r²SCAN at 300 °C have 100% of the defect's time and 95% of the resistance. The main ones are given.", "lowest_sites": [{"site": "O 76 (GaZn3)", "film's_change": {"furthest_move": "Zn by 1.93 Å", "move_over_0.5_Å": "3 Zn, 6 O and 2 Ga", "bonds_broken": "3 Ga–O and 5 Zn–O", "bonds_made": "2 Ga–O and 6 Zn–O"}, "over_the_lowest_eV": {"r²SCAN": 0.0, "HSE06": 0.0, "DD-PBE0": 0.0, "HISS": 0.0, "HSE06, relaxed": 0.0}, "share_of_the_defect's_time_in_r²SCAN": {"100 °C": "74%", "400 °C": "48%"}, "notes": ["Here or in a minimum beside it the film itself has relaxed for good, for which 0.54 eV, from the search, was added to every method's energy."]}, {"site": "O 76 (GaZn3)", "film's_change": {"furthest_move": "Zn by 1.44 Å", "move_over_0.5_Å": "1 Zn, 5 O and 2 Ga", "bonds_broken": "2 Ga–O and 1 Zn–O", "bonds_made": "2 Ga–O and 3 Zn–O"}, "over_the_lowest_eV": {"r²SCAN": 0.08, "HSE06": 0.16, "DD-PBE0": 0.2, "HISS": 0.35, "HSE06, relaxed": 0.16}, "share_of_the_defect's_time_in_r²SCAN": {"100 °C": "19%", "400 °C": "24%"}}, {"site": "O 76 (GaZn3)", "film's_change": {"furthest_move": "Zn by 1.94 Å", "move_over_0.5_Å": "4 Zn, 7 O and 2 Ga", "bonds_broken": "1 In–O, 3 Ga–O and 6 Zn–O", "bonds_made": "2 Ga–O and 7 Zn–O"}, "over_the_lowest_eV": {"r²SCAN": 0.13, "HSE06": 0.11, "DD-PBE0": 0.11, "HISS": 0.12, "HSE06, relaxed": 0.11}, "share_of_the_defect's_time_in_r²SCAN": {"100 °C": "7%", "400 °C": "26%"}, "notes": ["Here or in a minimum beside it the film itself has relaxed for good, for which 0.54 eV, from the search, was added to every method's energy."]}], "lowest_way_across_in_r²SCAN": {"steps": 6, "sites": "O 162 (In2GaZn), O 109 (GaZn2), O 76 (GaZn3), O 162 (In2GaZn)"}, "limiting_steps": [{"step": "O moves into the vacancy", "top": "a saddle", "sites": ["GaZn3", "In2GaZn"], "O_moves_Å": 1.16, "film's_change": {"furthest_move": "O by 1.94 Å", "move_over_0.5_Å": "12 O, 2 Zn and 3 Ga", "bonds_broken": "3 In–O, 6 Ga–O and 3 Zn–O", "bonds_made": "5 In–O, 6 Ga–O and 2 Zn–O"}, "moving_O's_metals": "Zn at 1.94 Å (4 O), Zn at 1.96 Å (4 O), Zn at 2.05 Å (4 O), Ga at 2.34 Å (5 O)", "atoms_within_3.5_Å_of_the_moving_O_xyz": "O 0.00 0.00 0.00; Zn 0.58 1.25 1.37; Zn 0.69 -1.77 -0.49; Zn -1.64 0.73 -0.99; Ga 1.33 1.06 -1.60; Ga -1.48 -1.35 1.56; O 2.11 1.66 0.01; O -0.38 1.13 -2.45; O -1.07 -2.52 0.20; O -1.90 0.31 2.32; O 2.44 -0.34 -2.09; O -2.62 -0.73 -1.77; O -1.98 2.54 -0.38; O -0.13 -1.66 2.80; O -0.44 2.94 1.67; O 0.38 -2.43 -2.38; O 2.45 -2.41 0.10", "imaginary_wavenumber_cm⁻¹": 148, "over_the_lowest_site_eV": {"r²SCAN": 1.38, "HSE06": 1.57, "DD-PBE0": 1.67, "HISS": 2.01, "HSE06, relaxed": 1.57}, "prefactor_from_r²SCAN's_lowest_site_THz": {"100 °C": 90.0, "200 °C": 56.0, "300 °C": 43.0, "400 °C": 37.0}, "share_of_the_network's_resistance_in_r²SCAN": {"100 °C": "84%", "400 °C": "50%"}, "sets_the_barrier_in": ["r²SCAN", "HSE06", "DD-PBE0", "HSE06, relaxed"]}, {"step": "the film rearranges about the defect", "top": "a saddle", "sites": ["In2Ga", "GaZn2"], "O_moves_Å": 1.5, "film's_change": {"furthest_move": "O by 1.50 Å", "move_over_0.5_Å": "2 O and 1 Zn", "bonds_broken": "2 Zn–O", "bonds_made": "2 In–O"}, "moving_O's_metals": "Ga at 1.82 Å (4 O), Zn at 2.07 Å (5 O), Zn at 2.07 Å (5 O)", "atoms_within_3.5_Å_of_the_moving_O_xyz": "O 0.00 0.00 0.00; Ga 0.76 -1.59 -0.44; Zn -2.03 -0.25 -0.32; Zn -0.41 1.77 0.99; O -1.59 -2.14 0.10; In 1.19 -0.48 2.37; O -2.12 1.72 -0.21; O 1.40 2.35 0.02; Zn 2.61 0.86 -0.40; O 1.38 -2.20 1.17; O 2.57 -0.95 -0.96; Zn 0.07 0.58 -3.01; O -0.14 1.00 2.94; O 2.83 0.77 1.67; O -0.03 2.39 -2.45; O 0.80 -2.77 -1.86", "imaginary_wavenumber_cm⁻¹": 107, "over_the_lowest_site_eV": {"r²SCAN": 1.47, "HSE06": 1.64, "DD-PBE0": 1.72, "HISS": 1.99, "HSE06, relaxed": 1.62}, "prefactor_from_r²SCAN's_lowest_site_THz": {"100 °C": 300.0, "200 °C": 230.0, "300 °C": 200.0, "400 °C": 180.0}, "share_of_the_network's_resistance_in_r²SCAN": {"100 °C": "11%", "400 °C": "20%"}, "sets_the_barrier_in": ["HISS"]}, {"step": "the film rearranges about the defect", "top": "a saddle", "sites": ["GaZn2"], "O_moves_Å": 0.77, "film's_change": {"furthest_move": "Ga by 1.19 Å", "move_over_0.5_Å": "1 Ga and 1 O", "bonds_broken": "1 In–O and 2 Ga–O", "bonds_made": "1 Ga–O"}, "moving_O's_metals": "In at 2.09 Å (6 O), In at 2.12 Å (6 O), In at 2.31 Å (5 O)", "atoms_within_3.5_Å_of_the_moving_O_xyz": "O 0.00 0.00 0.00; In 0.90 -1.22 -1.43; In -1.14 1.08 1.42; In -1.97 -1.22 -0.08; O -2.69 0.75 -0.20; O -0.66 -2.72 -0.67; O -1.92 -0.86 2.00; Ga 1.55 2.44 0.73; O -0.17 2.93 0.93; O 2.00 -2.43 -0.11; O 0.40 0.99 2.97; O -0.48 -0.88 -3.09; Ga 1.04 -0.76 3.00; O 2.39 0.07 -2.44", "imaginary_wavenumber_cm⁻¹": 95, "over_the_lowest_site_eV": {"r²SCAN": 1.54, "HSE06": 1.75, "DD-PBE0": 1.83, "HISS": 2.11, "HSE06, relaxed": 1.75}, "prefactor_from_r²SCAN's_lowest_site_THz": {"100 °C": 230.0, "200 °C": 170.0, "300 °C": 140.0, "400 °C": 130.0}, "share_of_the_network's_resistance_in_r²SCAN": {"100 °C": "2%", "400 °C": "12%"}}], "long-range_barrier_eV": {"r²SCAN": 1.38, "HSE06": 1.56, "DD-PBE0": 1.67, "HISS": 1.99, "HSE06, relaxed": 1.57}, "its_range_across_methods": {"eV": 0.61, "percent_of_their_mean": 37}, "that_barrier_plus_the_lowest_site's_formation_energy_eV": {"r²SCAN": 3.81, "HSE06": 4.11, "DD-PBE0": 5.18, "HISS": 5.31, "HSE06, relaxed": 4.17}, "plainly_relaxed_vacancies_over_the_lowest_site_in_r²SCAN_eV": {"least": 0.69, "median": 2.04}, "level_(+2/0)_between_the_lowest_forms,_from_the_conduction_edge_eV": {"r²SCAN": 0.13, "HSE06": -0.13, "DD-PBE0": -0.59, "HISS": -0.42, "HSE06, relaxed": -0.17}, "diffusivity": {"100 °C": {"log10_of_D_in_cm²/s": {"r²SCAN": -19.0, "HSE06": -21.4, "DD-PBE0": -22.7, "HISS": -26.6, "HSE06, relaxed": -21.4}, "range_in_decades": 7.6, "log10_of_D_at_the_edge": {"r²SCAN": -19.0, "HSE06": -25.0, "DD-PBE0": -38.6, "HISS": -37.9, "HSE06, relaxed": -25.8}}, "200 °C": {"log10_of_D_in_cm²/s": {"r²SCAN": -15.3, "HSE06": -17.1, "DD-PBE0": -18.1, "HISS": -21.1}, "range_in_decades": 5.8, "log10_of_D_at_the_edge": {"r²SCAN": -15.3, "HSE06": -19.8, "DD-PBE0": -30.5, "HISS": -30.0, "HSE06, relaxed": -20.5}}, "300 °C": {"log10_of_D_in_cm²/s": {"r²SCAN": -12.8, "HSE06": -14.3, "DD-PBE0": -15.1, "HISS": -17.5, "HSE06, relaxed": -14.2}, "range_in_decades": 4.7, "log10_of_D_at_the_edge": {"r²SCAN": -12.8}}, "400 °C": {"log10_of_D_in_cm²/s": {"r²SCAN": -11.1, "HSE06": -12.3, "DD-PBE0": -13.0, "HISS": -15.0, "HSE06, relaxed": -12.3}, "range_in_decades": 3.9, "log10_of_D_at_the_edge": {"r²SCAN": -11.1, "HSE06": -14.1, "DD-PBE0": -21.5, "HISS": -21.1, "HSE06, relaxed": -14.5}}}, "Arrhenius_fit_of_D": {"activation_energy_eV": {"r²SCAN": 1.32, "HSE06": 1.51, "DD-PBE0": 1.62, "HISS": 1.93, "HSE06, relaxed": 1.51}, "log10_of_D0_in_cm²/s": {"r²SCAN": -1.2, "HSE06": -1.0, "DD-PBE0": -0.8, "HISS": -0.6, "HSE06, relaxed": -0.9}}, "notes": ["The defect was undone at 36 minima of charge +2, and gains of up to 0.54 eV were added back at 5 of all 570. Without that, r²SCAN's barrier in the search would be 1.91 eV and not 1.37."], "run_times": ["rough r²SCAN relaxations of a search, in our DFT code, 136 runs (168 atoms): 7 to 41 s each on one H200.", "rough r²SCAN searches for saddles, from guesses or nudged elastic bands, with their descents, in our DFT code, 205 runs (167 atoms): 36 to 155 s each on one H200.", "rough r²SCAN relaxations of a search, in our DFT code, 5 runs (168 atoms): 13 to 33 s each on one H100.", "rough r²SCAN searches for saddles, from guesses or nudged elastic bands, with their descents, in our DFT code, 5 runs (167 atoms): 68 to 124 s each on one H100.", "r²SCAN relaxation and single point, in our DFT code, 5 runs (167 atoms): 15 to 19 s each on one H200.", "single points in HSE06, DD-PBE0, HISS, with the search for lower states, in our DFT code, 11 runs (167 atoms): 36 to 60 s each on one H200.", "HSE06 relaxation and single point, in our DFT code, 4 runs (167 atoms): 21 to 47 s each on one H200.", "the whole cell's rough r²SCAN force constants, by finite differences, in our DFT code, 8 runs (167 atoms): 113 to 151 s each on one H200.", "HSE06 relaxation and single point, in our DFT code (167 atoms): 27 s on one H100.", "the whole cell's rough r²SCAN force constants, by finite differences, in our DFT code, 2 runs (167 atoms): 130 to 136 s each on one H100.", "r²SCAN saddle search and single point, in our DFT code, 6 runs (167 atoms): 13 to 22 s each on one H200.", "HSE06 saddle search and single point, in our DFT code, 6 runs (167 atoms): 28 to 46 s each on one H200.", "the molecule O₂ in each method, in our DFT code (2 atoms): 68 s on one H200."]}